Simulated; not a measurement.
{"material": "Pnma CuSbS₂(100) on R-3m Sb₂Te₃(0001)", "family": "junctions of semiconductors and insulators", "design": {"substrate": "Sb2Te3", "film": "CuSbS2", "fit": 1}, "method": "One abrupt interface between two stoichiometric slabs in vacuum, at 0 K, with the film strained to the substrate. Indices are on the axes of each space group's standard setting. Each crystal was relaxed beforehand in r²SCAN+rVV10 in VASP. The learned potential PET-MAD ranked its faces and endings, and with D3 chose the arrangement, and but for magnetic metals and some other magnets set the film's thinning and inner displacements and each slab's far face, which DFT holds as they are. r²SCAN+rVV10 in our DFT code (PAW, 480 eV, dipole correction) relaxed up to 6 Å on each side of the interface, and the same atoms of each slab alone, for up to three pairs of endings. The values are those of the pair with the highest work of separation less the cost of its two cuts, which is the potential's less what the bare slabs gain in DFT. Band edges are those of the unstrained bulk crystals in HSE06, plus any spin–orbit shift, lined up by the atoms' potentials in each slab's middle, and followed to the interface along any field there. The spin–orbit shifts of Sb₂Te₃ are HSE06's own, on that build. They're how far the whole zone's edges move, against the mean potential, when the coupling is turned on. The spin–orbit shifts of CuSbS₂ are from r²SCAN in VASP. For CuSbS₂, VASP's first run ended with a residual of over 0.02 in its density, so the shifts are a second's, which left the kinetic energy's density unmixed.", "check_against_measurements": {"summary": "The valence offsets were compared with published measurements on 103 pairs, whatever face was measured, and the conduction offsets on 40, many of them derived from measured gaps. They were 0.91 and 0.93 eV off (root mean square). Half of the valence offsets were within 0.38 eV, but 19 missed by over 1 eV, and the worst by 3.9 eV. Sorted afterwards, those with a face that is said to be made neutral by a partly filled plane, or with a warning of a field, did no better than predicting no change, and those with a gap of over 6 eV were about 1.2 eV off. The work and the dipole are unchecked. About a fifth of the library was added after this comparison: most of its magnets, ordered alloys and semimetals, every crystal of over 24 atoms, and those with Pr, Nd or a noble gas.", "properties": {"valence offset": {"bar": "missed, with a mean error in a change of 0.92 eV, against a bar of 0.35 and 1.76 for predicting no change", "least_change_taken_as_resolved": "0.95 eV"}, "conduction offset": {"bar": "missed, with a mean error in a change of 0.70 eV, against a bar of 0.35 and 1.42 for predicting no change", "least_change_taken_as_resolved": "0.95 eV"}}}, "known_limit": "Our DFT code often warns that a k-mesh, which is shifted off Γ, lacks the crystal's symmetry. For 107 bulk crystals with that warning, the HSE06 gaps were within 0.1 eV of VASP's. Its effect on the slabs is untested.", "warnings": ["Nothing tests how far the two crystals would react in time, or whether this interface could be grown. Other faces, endings or oxygen contents can give very different values."], "caution": "Some of these results are doubtful; see the notes after them.", "substrate": {"formula": "Sb2Te3", "space_group": "R-3m", "lattice_lengths_A": [4.282, 4.282, 31.137], "face": "(0001)", "cells_in_the_ending": 1, "outer_planes_before_relaxing": "Te, Sb at 1.7 Å", "on_the_relaxed_bare_face": "each element's outermost atom lies at a depth of 0.0 Å for Te and 1.7 Å for Sb", "hse06_gap_eV": null, "r2scan_rvv10_gap_without_spin_orbit_coupling_eV": 0.32, "spin_orbit_coupling_included": true, "bare_ionisation_energy_eV": null, "bare_electron_affinity_eV": null}, "film": {"formula": "CuSbS2", "space_group": "Pnma", "lattice_lengths_A": [6.042, 3.769, 14.415], "face": "(100)", "cells_in_the_ending": 1, "outer_planes_before_relaxing": "S₂, Cu₂Sb₂ at 0.8 Å, S₂ at 1.5 Å", "on_the_relaxed_bare_face": "each element's outermost atom lies at a depth of 0.0 Å for S, 0.4 Å for Sb and 1.1 Å for Cu", "note": "The lattice lengths are the unstrained crystal's, and the bare levels the strained film's.", "hse06_gap_eV": 1.6, "r2scan_rvv10_gap_without_spin_orbit_coupling_eV": 1.0, "spin_orbit_coupling_included": true, "bare_ionisation_energy_eV": 5.5, "bare_electron_affinity_eV": 3.9}, "fit": "2 cells of CuSbS₂(100) on 7 of Sb₂Te₃(0001), with [010] along [10-10], in 111.2 Å² and 233 atoms; the film is strained by +4.0% and −1.6% in the plane and −0.1% along its normal", "values": {"valence_offset_eV": null, "conduction_offset_eV": null, "work_of_separation_J_per_m2": 0.26, "shortest_distance_across_A": 3.46, "interface_dipole_eV": 0.4, "alignment": null}, "standard_errors": {}, "definitions": {"valence_offset_eV": "The film's valence edge less the substrate's.", "conduction_offset_eV": "The film's conduction edge less the substrate's.", "work_of_separation_J_per_m2": "The energy to part the interface into two relaxed slabs, with the film still strained.", "shortest_distance_across_A": "The shortest distance between an atom of the substrate and one of the film.", "interface_dipole_eV": "How far joining raises the film's levels against the substrate's, from where a common vacuum level puts them."}, "search": ["the learned potential PET-MAD, with D3's dispersion, relaxed 32 placings, and has a work of separation of 0.27 J/m² for this one", "Sb₂Te₃ ends, before relaxing and in one cell of its face, in Te, Sb at 1.7 Å", "CuSbS₂ ends, before relaxing and in one cell of its face, in S₂, Cu₂Sb₂ at 0.8 Å, S₂ at 1.5 Å"], "other_endings": [], "bonding": "shortest distance across 3.46 Å (S–Te, the film's atom first); contacts within 1.17 times their covalent radii and 0.7 Å of both atoms' shortest: none", "structure": {"cell_A": [[0.0, 7.417, 0.0], [-14.987, -3.708, 0.0], [0.0, 0.0, 67.2]], "symbols": "Te Sb Te Sb Te Te Sb Te Sb Te Te Sb Te Sb Te Te Sb Te Sb Te Te Sb Te Sb Te Te Sb Te Sb Te Te Sb Te Sb Te Te Sb Te Sb Te Te Sb Te Sb Te Te Sb Te Sb Te Te Sb Te Sb Te Te Sb Te Sb Te Te Sb Te Sb Te Te Sb Te Sb Te Te Sb Te Sb Te Te Sb Te Sb Te Te Sb Te Sb Te Te Sb Te Sb Te Te Sb Te Sb Te Te Sb Te Sb Te Te Sb Te Sb Te S S Sb Cu Cu Sb S S S S Sb Cu Cu Sb S S S S Sb Cu Cu Sb S S S S Sb Cu Cu Sb S S S S Sb Cu Cu Sb S S S S Sb Cu Cu Sb S S S S Sb Cu Cu Sb S S S S Sb Cu Cu Sb S S S S Sb Cu Cu Sb S S S S Sb Cu Cu Sb S S S S Sb Cu Cu Sb S S S S Sb Cu Cu Sb S S S S Sb Cu Cu Sb S S S S Sb Cu Cu Sb S S S S Sb Cu Cu Sb S S S S Sb Cu Cu Sb S S", "substrate_atoms": 105, "positions_from_the_learned_potential_A": [[-12.84, 0.0, 6.7], [-10.7, 1.24, 8.39], [-12.84, 2.47, 10.37], [-10.71, 3.71, 12.33], [-10.71, 1.24, 14.03], [-12.85, 2.47, 17.06], [-12.85, 0.0, 18.76], [-10.71, 1.24, 20.74], [-12.85, 2.47, 22.71], [-10.71, 3.71, 24.41], [-10.71, 1.24, 27.44], [-12.85, 2.47, 29.14], [-12.82, -0.02, 31.15], [-10.8, 1.21, 33.12], [-12.89, 2.45, 34.86], [-8.56, 0.0, 6.7], [-6.42, 1.24, 8.39], [-8.56, 2.47, 10.37], [-6.42, 3.71, 12.33], [-6.42, 1.24, 14.03], [-8.56, 2.47, 17.06], [-8.56, 0.0, 18.76], [-6.42, 1.24, 20.74], [-8.56, 2.47, 22.71], [-6.42, 3.71, 24.41], [-6.42, 1.24, 27.44], [-8.56, 2.47, 29.14], [-8.58, -0.0, 31.14], [-6.36, 1.2, 33.06], [-8.59, 2.46, 34.81], [-10.7, 3.71, 6.7], [-8.56, 4.95, 8.39], [-10.7, -1.23, 10.37], [-8.56, -0.0, 12.33], [-8.56, 4.94, 14.03], [-10.71, -1.24, 17.06], [-10.71, 3.71, 18.76], [-8.56, 4.94, 20.74], [-10.71, -1.24, 22.71], [-8.56, -0.0, 24.41], [-8.56, 4.94, 27.44], [-10.71, -1.24, 29.14], [-10.72, 3.69, 31.15], [-8.58, 4.98, 33.11], [-10.73, -1.25, 34.87], [-4.28, 0.0, 6.7], [-2.14, 1.24, 8.39], [-4.28, 2.47, 10.37], [-2.14, 3.71, 12.33], [-2.14, 1.24, 14.03], [-4.28, 2.47, 17.06], [-4.28, 0.0, 18.76], [-2.14, 1.24, 20.74], [-4.28, 2.47, 22.71], [-2.14, 3.71, 24.41], [-2.14, 1.24, 27.44], [-4.28, 2.47, 29.14], [-4.3, 0.02, 31.13], [-2.13, 1.26, 33.05], [-4.24, 2.48, 34.73], [-6.42, 3.71, 6.7], [-4.28, 4.95, 8.39], [-6.42, -1.23, 10.37], [-4.28, -0.0, 12.33], [-4.28, 4.94, 14.03], [-6.42, -1.24, 17.06], [-6.42, 3.71, 18.76], [-4.28, 4.94, 20.74], [-6.42, -1.24, 22.71], [-4.28, -0.0, 24.41], [-4.28, 4.94, 27.44], [-6.42, -1.24, 29.14], [-6.44, 3.71, 31.13], [-4.29, 4.9, 33.03], [-6.38, -1.26, 34.76], [-14.98, 3.71, 6.7], [-12.84, -2.47, 8.39], [-14.99, -1.23, 10.37], [-12.85, -0.0, 12.33], [-12.85, -2.47, 14.03], [-14.99, -1.24, 17.06], [-14.99, -3.71, 18.76], [-12.85, -2.47, 20.74], [-0.0, 2.47, 22.71], [-12.85, -0.0, 24.41], [-12.85, -2.47, 27.44], [-14.99, -1.24, 29.14], [-14.96, 3.71, 31.1], [-12.85, -2.51, 33.13], [-0.02, 2.48, 34.78], [-2.14, 3.71, 6.7], [-14.98, 1.24, 8.39], [-2.14, 6.18, 10.37], [-0.0, 7.42, 12.33], [-0.0, 4.94, 14.03], [-2.14, 6.18, 17.06], [-2.14, 3.71, 18.76], [-0.0, 4.94, 20.74], [-2.14, 6.18, 22.71], [-0.0, 7.42, 24.41], [-14.99, 1.24, 27.44], [-2.14, 6.18, 29.14], [-2.13, 3.74, 31.08], [-0.01, 4.96, 33.08], [-2.13, 6.24, 34.68], [-8.39, 0.9, 60.05], [-11.82, -0.94, 60.5], [-13.44, 0.91, 59.84], [-9.87, -0.81, 59.44], [-2.9, 4.61, 58.87], [-6.45, 3.0, 60.21], [-5.1, 4.71, 58.9], [-1.62, 2.76, 58.89], [-13.23, 0.9, 57.42], [-9.97, -0.97, 57.2], [-8.28, 0.89, 56.7], [-12.18, -0.95, 56.57], [-4.71, 4.62, 56.62], [-0.93, 2.75, 56.57], [-2.57, 4.61, 55.83], [-5.82, 2.77, 55.85], [-8.8, 0.88, 54.31], [-12.09, -0.94, 54.31], [-13.76, 0.93, 53.69], [-9.91, -0.97, 53.56], [-2.41, 4.6, 53.57], [-6.26, 2.79, 53.45], [-4.59, 4.62, 52.83], [-1.3, 2.74, 52.82], [-13.3, 0.94, 51.3], [-10.01, -0.95, 51.29], [-8.33, 0.89, 50.67], [-12.18, -0.92, 50.54], [-4.69, 4.64, 50.56], [-0.84, 2.74, 50.43], [-2.51, 4.61, 49.81], [-5.81, 2.79, 49.81], [-8.8, 0.88, 48.27], [-12.09, -0.94, 48.27], [-13.76, 0.93, 47.65], [-9.91, -0.97, 47.52], [-2.41, 4.6, 47.54], [-6.26, 2.79, 47.41], [-4.59, 4.62, 46.79], [-1.3, 2.74, 46.79], [-13.3, 0.94, 45.26], [-10.01, -0.95, 45.25], [-8.33, 0.89, 44.63], [-12.18, -0.92, 44.51], [-4.69, 4.64, 44.52], [-0.84, 2.74, 44.39], [-2.51, 4.61, 43.77], [-5.81, 2.79, 43.77], [-8.77, 0.89, 42.22], [-12.06, -0.96, 42.24], [-13.7, 0.87, 41.51], [-9.9, -0.95, 41.48], [-2.4, 4.66, 41.51], [-6.27, 2.85, 41.36], [-4.6, 4.72, 40.88], [-1.32, 2.79, 40.76], [-13.1, 0.87, 39.15], [-9.74, -1.38, 39.25], [-8.54, 0.13, 37.8], [-11.9, -0.99, 39.12], [-4.91, 4.69, 38.65], [-1.19, 2.82, 38.32], [-2.81, 4.68, 37.76], [-6.0, 2.96, 37.73], [-8.39, 4.61, 60.05], [-11.82, 2.76, 60.5], [-13.44, -2.8, 59.84], [-9.87, 2.89, 59.44], [-2.9, 0.9, 58.87], [-6.45, -0.71, 60.21], [-5.1, 1.0, 58.9], [-1.62, 6.47, 58.89], [-13.23, -2.8, 57.42], [-9.97, 2.74, 57.2], [-8.28, 4.6, 56.7], [-12.18, 2.76, 56.57], [-4.71, 0.91, 56.62], [-0.93, 6.46, 56.57], [-2.57, 0.9, 55.83], [-5.82, -0.94, 55.85], [-8.8, 4.58, 54.31], [-12.09, 2.77, 54.31], [-13.76, -2.78, 53.69], [-9.91, 2.74, 53.56], [-2.41, 0.89, 53.57], [-6.26, -0.92, 53.45], [-4.59, 0.91, 52.83], [-1.3, 6.44, 52.82], [-13.3, -2.77, 51.3], [-10.01, 2.75, 51.29], [-8.33, 4.6, 50.67], [-12.18, 2.78, 50.54], [-4.69, 0.93, 50.56], [-0.84, 6.44, 50.43], [-2.51, 0.9, 49.81], [-5.81, -0.91, 49.81], [-8.8, 4.58, 48.27], [-12.09, 2.77, 48.27], [-13.76, -2.78, 47.65], [-9.91, 2.74, 47.52], [-2.41, 0.89, 47.54], [-6.26, -0.92, 47.41], [-4.59, 0.91, 46.79], [-1.3, 6.44, 46.79], [-13.3, -2.77, 45.26], [-10.01, 2.75, 45.25], [-8.33, 4.6, 44.63], [-12.18, 2.78, 44.51], [-4.69, 0.93, 44.52], [-0.84, 6.44, 44.39], [-2.51, 0.9, 43.77], [-5.81, -0.91, 43.77], [-8.79, 4.59, 42.23], [-12.02, 2.74, 42.22], [-13.68, -2.86, 41.48], [-9.88, 2.73, 41.41], [-2.41, 0.92, 41.51], [-6.33, -0.86, 41.36], [-4.6, 0.99, 40.87], [-1.33, 6.5, 40.71], [-13.02, -2.95, 39.15], [-9.46, 2.35, 39.1], [-8.2, 3.9, 37.55], [-11.66, 2.64, 39.16], [-4.97, 1.1, 38.6], [-1.18, 6.55, 38.26], [-2.83, 0.99, 37.75], [-6.28, -0.74, 38.3]], "relaxed_positions_A": [[-12.84, 0.0, 6.7], [-10.7, 1.24, 8.39], [-12.84, 2.47, 10.37], [-10.71, 3.71, 12.33], [-10.71, 1.24, 14.03], [-12.85, 2.47, 17.06], [-12.85, 0.0, 18.76], [-10.71, 1.24, 20.74], [-12.85, 2.47, 22.71], [-10.71, 3.71, 24.41], [-10.71, 1.24, 27.44], [-12.85, 2.47, 29.14], [-12.83, -0.02, 31.14], [-10.74, 1.22, 33.15], [-12.87, 2.45, 34.85], [-8.56, 0.0, 6.7], [-6.42, 1.24, 8.39], [-8.56, 2.47, 10.37], [-6.42, 3.71, 12.33], [-6.42, 1.24, 14.03], [-8.56, 2.47, 17.06], [-8.56, 0.0, 18.76], [-6.42, 1.24, 20.74], [-8.56, 2.47, 22.71], [-6.42, 3.71, 24.41], [-6.42, 1.24, 27.44], [-8.56, 2.47, 29.14], [-8.57, 0.0, 31.13], [-6.38, 1.2, 33.1], [-8.57, 2.49, 34.8], [-10.7, 3.71, 6.7], [-8.56, 4.95, 8.39], [-10.7, -1.23, 10.37], [-8.56, 0.0, 12.33], [-8.56, 4.94, 14.03], [-10.71, -1.24, 17.06], [-10.71, 3.71, 18.76], [-8.56, 4.94, 20.74], [-10.71, -1.24, 22.71], [-8.56, 0.0, 24.41], [-8.56, 4.94, 27.44], [-10.71, -1.24, 29.14], [-10.71, 3.69, 31.14], [-8.56, 4.96, 33.11], [-10.71, -1.26, 34.86], [-4.28, 0.0, 6.7], [-2.14, 1.24, 8.39], [-4.28, 2.47, 10.37], [-2.14, 3.71, 12.33], [-2.14, 1.24, 14.03], [-4.28, 2.47, 17.06], [-4.28, 0.0, 18.76], [-2.14, 1.24, 20.74], [-4.28, 2.47, 22.71], [-2.14, 3.71, 24.41], [-2.14, 1.24, 27.44], [-4.28, 2.47, 29.14], [-4.29, 0.01, 31.13], [-2.14, 1.25, 33.08], [-4.25, 2.45, 34.77], [-6.42, 3.71, 6.7], [-4.28, 4.95, 8.39], [-6.42, -1.23, 10.37], [-4.28, 0.0, 12.33], [-4.28, 4.94, 14.03], [-6.42, -1.24, 17.06], [-6.42, 3.71, 18.76], [-4.28, 4.94, 20.74], [-6.42, -1.24, 22.71], [-4.28, 0.0, 24.41], [-4.28, 4.94, 27.44], [-6.42, -1.24, 29.14], [-6.43, 3.7, 31.13], [-4.29, 4.9, 33.06], [-6.38, -1.28, 34.79], [-14.98, 3.71, 6.7], [-12.84, -2.47, 8.39], [-14.99, -1.23, 10.37], [-12.85, 0.0, 12.33], [-12.85, -2.47, 14.03], [-14.99, -1.24, 17.06], [-14.99, -3.71, 18.76], [-12.85, -2.47, 20.74], [0.0, 2.47, 22.71], [-12.85, 0.0, 24.41], [-12.85, -2.47, 27.44], [-14.99, -1.24, 29.14], [-14.96, 3.7, 31.11], [-12.84, -2.49, 33.13], [-0.01, 2.46, 34.79], [-2.14, 3.71, 6.7], [-14.98, 1.24, 8.39], [-2.14, 6.18, 10.37], [0.0, 7.42, 12.33], [0.0, 4.94, 14.03], [-2.14, 6.18, 17.06], [-2.14, 3.71, 18.76], [0.0, 4.94, 20.74], [-2.14, 6.18, 22.71], [0.0, 7.42, 24.41], [-14.99, 1.24, 27.44], [-2.14, 6.18, 29.14], [-2.12, 3.73, 31.08], [0.01, 4.95, 33.08], [-2.13, 6.22, 34.7], [-8.39, 0.86, 60.08], [-11.83, -0.99, 60.53], [-13.44, 0.87, 59.87], [-9.87, -0.86, 59.47], [-2.9, 4.56, 58.9], [-6.45, 2.95, 60.24], [-5.1, 4.66, 58.93], [-1.62, 2.71, 58.93], [-13.23, 0.86, 57.45], [-9.97, -1.01, 57.23], [-8.29, 0.85, 56.73], [-12.18, -0.99, 56.61], [-4.71, 4.58, 56.65], [-0.93, 2.71, 56.61], [-2.57, 4.56, 55.86], [-5.82, 2.72, 55.88], [-8.8, 0.83, 54.34], [-12.09, -0.98, 54.34], [-13.76, 0.89, 53.72], [-9.91, -1.01, 53.59], [-2.41, 4.56, 53.6], [-6.26, 2.75, 53.48], [-4.59, 4.58, 52.86], [-1.3, 2.69, 52.85], [-13.3, 0.9, 51.33], [-10.01, -1.0, 51.32], [-8.33, 0.84, 50.7], [-12.19, -0.97, 50.57], [-4.69, 4.59, 50.59], [-0.84, 2.69, 50.46], [-2.51, 4.57, 49.84], [-5.81, 2.75, 49.84], [-8.8, 0.83, 48.3], [-12.09, -0.98, 48.3], [-13.76, 0.89, 47.68], [-9.91, -1.01, 47.55], [-2.41, 4.56, 47.57], [-6.26, 2.75, 47.44], [-4.59, 4.58, 46.83], [-1.3, 2.69, 46.82], [-13.3, 0.9, 45.29], [-10.01, -1.0, 45.28], [-8.33, 0.84, 44.66], [-12.19, -0.97, 44.54], [-4.69, 4.59, 44.55], [-0.84, 2.69, 44.42], [-2.51, 4.57, 43.8], [-5.81, 2.75, 43.8], [-8.78, 0.85, 42.26], [-12.1, -1.0, 42.26], [-13.74, 0.85, 41.52], [-9.93, -0.99, 41.53], [-2.41, 4.61, 41.54], [-6.27, 2.79, 41.41], [-4.61, 4.65, 40.89], [-1.31, 2.74, 40.77], [-13.12, 0.87, 39.15], [-9.84, -1.29, 39.25], [-8.76, 0.38, 37.82], [-12.03, -1.05, 39.07], [-4.55, 4.25, 38.72], [-1.08, 2.68, 38.34], [-2.63, 4.55, 37.68], [-6.04, 3.01, 37.69], [-8.39, 4.56, 60.08], [-11.83, 2.72, 60.53], [-13.44, -2.84, 59.87], [-9.87, 2.85, 59.47], [-2.9, 0.86, 58.9], [-6.45, -0.75, 60.24], [-5.1, 0.96, 58.93], [-1.62, 6.42, 58.93], [-13.23, -2.85, 57.45], [-9.97, 2.7, 57.23], [-8.29, 4.55, 56.73], [-12.18, 2.72, 56.61], [-4.71, 0.87, 56.65], [-0.93, 6.42, 56.61], [-2.57, 0.85, 55.86], [-5.82, -0.98, 55.88], [-8.8, 4.54, 54.34], [-12.09, 2.72, 54.34], [-13.76, -2.82, 53.72], [-9.91, 2.7, 53.59], [-2.41, 0.85, 53.6], [-6.26, -0.96, 53.48], [-4.59, 0.87, 52.86], [-1.3, 6.4, 52.85], [-13.3, -2.81, 51.33], [-10.01, 2.71, 51.32], [-8.33, 4.55, 50.7], [-12.19, 2.74, 50.57], [-4.69, 0.88, 50.59], [-0.84, 6.4, 50.46], [-2.51, 0.86, 49.84], [-5.81, -0.96, 49.84], [-8.8, 4.54, 48.3], [-12.09, 2.72, 48.3], [-13.76, -2.82, 47.68], [-9.91, 2.7, 47.55], [-2.41, 0.85, 47.57], [-6.26, -0.96, 47.44], [-4.59, 0.87, 46.83], [-1.3, 6.4, 46.82], [-13.3, -2.81, 45.29], [-10.01, 2.71, 45.28], [-8.33, 4.55, 44.66], [-12.19, 2.74, 44.54], [-4.69, 0.88, 44.55], [-0.84, 6.4, 44.42], [-2.51, 0.86, 43.8], [-5.81, -0.96, 43.8], [-8.8, 4.56, 42.26], [-12.05, 2.7, 42.26], [-13.73, -2.89, 41.55], [-9.9, 2.69, 41.48], [-2.43, 0.89, 41.54], [-6.35, -0.91, 41.41], [-4.62, 0.93, 40.85], [-1.33, 6.45, 40.72], [-13.12, -3.0, 39.2], [-9.49, 2.53, 39.18], [-8.15, 4.26, 37.76], [-11.67, 2.64, 39.15], [-5.0, 1.15, 38.59], [-1.11, 6.5, 38.3], [-2.81, 0.92, 37.77], [-6.58, -0.55, 38.31]], "largest_force_eV_per_A": 0.063}, "notes_on_the_results": {"warnings": ["Over the whole zone, and with spin–orbit coupling, HSE06 leaves Sb₂Te₃ next to no gap, so it has no band edges to line up.", "Alone, the slab of CuSbS₂ has states deep in its gap, as a face that isn't fully reconstructed does. Its bare levels, the dipole and the work may therefore be far from a real surface's, and so may the line-up where the crystals hardly bond."], "why_null": "Values of hse06_gap_eV, bare_ionisation_energy_eV, bare_electron_affinity_eV, valence_offset_eV, conduction_offset_eV and alignment that aren't known to be sound are left out."}, "run_times": ["structure search with the learned potential PET-MAD and D3 (233 atoms): 595 s on 16 vCPUs (AMD EPYC).", "r²SCAN+rVV10 potentials and edges of a bulk crystal in our DFT code, 2 runs (5 to 16 atoms): 5 to 7 s each on 16 vCPUs (AMD EPYC).", "HSE06 band edges of a bulk crystal in our DFT code, 2 runs (5 to 16 atoms): 10 to 11 s each on 16 vCPUs (AMD EPYC).", "r²SCAN+rVV10 relaxation of a slab in our DFT code, 3 runs (105 to 233 atoms): 142 to 1,410 s each on 16 vCPUs (AMD EPYC).", "r²SCAN+rVV10 single point of a slab in our DFT code (233 atoms): 258 s on 60 vCPUs (AMD EPYC).", "r²SCAN+rVV10 single point of a slab in our DFT code, 2 runs (105 to 128 atoms): 155 to 175 s each on 16 vCPUs (AMD EPYC).", "HSE06 band edges of Sb₂Te₃, at listed points and over the zone, in our DFT code (5 atoms): 10 s on 16 vCPUs (AMD EPYC).", "HSE06 band edges of Sb₂Te₃ over the zone, without and with spin–orbit coupling, each started from r²SCAN, in our DFT code (5 atoms): 398 s on 16 vCPUs (Intel Xeon).", "HSE06 band edges of CuSbS₂, at listed points and over the zone, in our DFT code (16 atoms): 25 s on 16 vCPUs (AMD EPYC)."]}